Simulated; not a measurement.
{"material": "I4₁md TaP(101) on F-43m InAs(110)", "family": "metals on semiconductors and insulators", "design": {"substrate": "InAs", "film": "TaP", "fit": 1}, "method": "One abrupt interface between two stoichiometric slabs in vacuum, at 0 K, with the film strained to the substrate. Indices are on the axes of each space group's standard setting. Each crystal was relaxed beforehand in r²SCAN+rVV10 in VASP. The learned potential PET-MAD ranked its faces and endings, and with D3 chose the arrangement, and but for magnetic metals and some other magnets set the film's thinning and inner displacements and each slab's far face, which DFT holds as they are. r²SCAN+rVV10 in our DFT code (PAW, 480 eV, dipole correction) relaxed up to 6 Å on each side of the interface, and the same atoms of each slab alone, for up to three pairs of endings. The values are those of the pair with the highest work of separation less the cost of its two cuts, which is the potential's less what the bare slabs gain in DFT. Band edges are those of the unstrained bulk crystals in HSE06, plus any spin–orbit shift from r²SCAN in VASP, lined up by the atoms' potentials in each slab's middle, and followed to the interface along any field there.", "check_against_measurements": {"summary": "The barriers were compared with published measurements on 249 pairs, whatever face was measured and with a pair's two barriers related by its measured gap, and were 0.45 eV off for electrons and 0.53 for holes (root mean square), with the largest misses on wide gaps. Their differences between two substrates under one metal beat predicting none, though for electrons only narrowly without the gaps of over 5 eV, but those between two metals on one substrate didn't: they were 0.44 eV off against 0.38, though 70% of those measured at 0.2 eV or more had the right sign. The works were compared with those of 62 pairs, mostly from liquid drops on ceramics or glass and then raised by 28% (the median by which the solid metals' calculated surface energies exceed their liquids' measured surface tensions), and were 0.76 J/m² too high on average, most of all on nitrides, SiC and diamond, and their differences were worse than predicting none (1.04 against 0.54 J/m²). The dipole is unchecked. Where two metals' barriers were calculated to differ by 0.65 eV or more, the measured difference was typically a third of that, so a ranking of metals is the calculation's, and may not hold in real contacts. The 25 electron barriers that were calculated at 0.6 eV or less, with 1.5 eV or more for holes, were 0.5 eV too low on average. About a fifth of the library was added after this comparison: most of its magnets, ordered alloys and semimetals, every crystal of over 24 atoms, and those with Pr, Nd or a noble gas. Eleven electron barriers with those metals, seven of them Cr's, were then 0.77 eV off, or 0.43 without Cr on BN, which was 2.2 eV too low. Three more were stopped unfinished.", "properties": {"electron barrier": {"bar": "missed, with an error in a change of substrate of 0.63 eV, against a bar of 0.40 and 1.31 for predicting no change", "least_change_taken_as_resolved": "0.65 eV"}, "hole barrier": {"bar": "missed, with an error in a change of substrate of 0.80 eV, against a bar of 0.40 and 1.71 for predicting no change", "least_change_taken_as_resolved": "0.8 eV"}}, "failed": {"a barrier's change between two metals on one substrate": "an error of 0.44 eV, against a bar of 0.40 and 0.38 for predicting no change", "work of separation": "an error in a change of 1.04 J/m², against a bar of 0.45 and 0.54 for predicting no change"}}, "known_limit": "Against measurements of liquid metals on crystals with a gap, this method's works of separation did worse than predicting no change. They are those of ideal, clean faces, and can be many times the measured ones, above all on diamond, SiC and nitrides. Our DFT code often warns that a k-mesh, which is shifted off Γ, lacks the crystal's symmetry. For 107 bulk crystals with that warning, the HSE06 gaps were within 0.1 eV of VASP's. Its effect on the slabs is untested.", "warnings": ["Nothing tests how far the two crystals would react in time, or whether this interface could be grown. Other faces, endings or oxygen contents can give very different values."], "caution": "Some of these results are doubtful; see the notes after them.", "substrate": {"formula": "InAs", "space_group": "F-43m", "lattice_lengths_A": [6.088, 6.088, 6.088], "face": "(110)", "cells_in_the_ending": 1, "outer_planes_before_relaxing": "InAs, InAs at 2.2 Å", "on_the_relaxed_bare_face": "each element's outermost atom lies at a depth of 0.0 Å for As and 0.7 Å for In", "hse06_gap_eV": 0.29, "r2scan_rvv10_gap_without_spin_orbit_coupling_eV": 0.12, "spin_orbit_coupling_included": true, "bare_ionisation_energy_eV": 5.13, "bare_electron_affinity_eV": 4.84}, "film": {"formula": "TaP", "space_group": "I4_1md", "lattice_lengths_A": [3.318, 3.318, 11.35], "face": "(101)", "cells_in_the_ending": 1, "outer_planes_before_relaxing": "P, Ta at 0.5 Å, Ta at 1.3 Å, P at 2.4 Å", "on_the_relaxed_bare_face": "each element's outermost atom lies at a depth of 0.0 Å for P and 0.6 Å for Ta", "note": "The lattice lengths are the unstrained crystal's, and the bare levels the strained film's.", "bare_work_function_eV": 4.74}, "fit": "5 cells of TaP(101) on 4 of InAs(110), with [15-1] along [1-1-1], in 104.8 Å² and 168 atoms; the film is strained by +3.8% and +3.0% in the plane and −2.1% along its normal", "values": {"electron_barrier_eV": -0.33, "hole_barrier_eV": 0.62, "work_of_separation_J_per_m2": 1.79, "shortest_distance_across_A": 2.63, "interface_dipole_eV": 0.23}, "standard_errors": {"electron_barrier_eV": 0.33, "hole_barrier_eV": 0.33, "interface_dipole_eV": 0.33}, "definitions": {"electron_barrier_eV": "The substrate's conduction edge less the Fermi level.", "hole_barrier_eV": "The Fermi level less the substrate's valence edge.", "work_of_separation_J_per_m2": "The energy to part the interface into two relaxed slabs, with the film still strained.", "shortest_distance_across_A": "The shortest distance between an atom of the substrate and one of the film.", "interface_dipole_eV": "How far joining raises the film's levels against the substrate's, from where a common vacuum level puts them.", "standard_errors": "Rough allowances for tied endings, a field in a slab, charge in r²SCAN's bands or a semimetal's gap on the k-mesh. They aren't statistical, and leave out the method's own error."}, "search": ["the learned potential PET-MAD, with D3's dispersion, relaxed 32 placings of 2 pairs of endings, and has a work of separation of 2.03 J/m² for this one", "InAs ends, before relaxing and in one cell of its face, in InAs, InAs at 2.2 Å", "TaP ends, before relaxing and in one cell of its face, in P, Ta at 0.5 Å, Ta at 1.3 Å, P at 2.4 Å"], "other_endings": ["in the same DFT with TaP ending in P, P at 0.8 Å, Ta at 1.3 Å, Ta at 2.1 Å, which ranks 0.59 J/m² behind: electron barrier −0.36 eV, hole barrier 0.65 eV, dipole +1.07 eV and work of separation 1.41 J/m², with a bare work function of 5.54 eV for TaP and P–As nearest across (its joined cell's furthest atom, of In, moved 0.50 Å; less sure, for charge in r²SCAN's own bands and a negative barrier)"], "bonding": "shortest distance across 2.63 Å (P–In, the film's atom first); contacts within 1.17 times their covalent radii and 0.7 Å of both atoms' shortest: P–In 4.8 per nm² at 2.63–2.89 Å, Ta–As 11.4 per nm² at 2.63–2.84 Å, Ta–In 5.7 per nm² at 2.76–3.08 Å", "structure": {"cell_A": [[8.609, 6.088, 0.0], [-8.609, 6.088, 0.0], [0.0, 0.0, 48.0]], "symbols": "In As In As In As In As In As In As In As In As In As In As In As In As In As In As In As In As In As In As In As In As In As In As In As In As In As In As In As In As In As In As In As In As In As In As In As In As In As In As In As In As In As In As In As In As P Ta Ta P P Ta Ta P P Ta Ta P P Ta Ta P P Ta Ta P P Ta Ta P P Ta Ta P P Ta Ta P P Ta Ta P P Ta Ta P P Ta Ta P P Ta Ta P P Ta Ta P P Ta Ta P P Ta Ta P P Ta Ta P P Ta Ta P P Ta Ta P P Ta Ta P P Ta Ta P", "substrate_atoms": 88, "positions_from_the_learned_potential_A": [[-4.3, 6.52, 7.27], [-2.15, 7.81, 6.54], [-2.14, 9.12, 8.85], [4.31, 4.55, 8.97], [-4.3, 6.11, 11.12], [-2.15, 7.64, 11.07], [-2.15, 9.13, 13.24], [4.3, 4.57, 13.24], [8.61, 6.09, 15.39], [-2.15, 7.61, 15.39], [-2.15, 9.13, 17.55], [-0.0, 10.65, 17.55], [-4.3, 6.09, 19.7], [-2.15, 7.61, 19.7], [-2.15, 9.13, 21.85], [4.3, 4.57, 21.85], [-4.25, 6.14, 23.93], [-2.13, 7.7, 24.18], [-2.04, 9.31, 26.36], [4.35, 4.56, 25.86], [-3.97, 5.74, 27.84], [-2.12, 8.43, 28.88], [0.0, 0.43, 7.27], [2.16, 1.72, 6.54], [2.16, 3.03, 8.85], [0.01, 4.55, 8.97], [0.0, 0.02, 11.12], [2.16, 1.55, 11.07], [2.15, 3.04, 13.24], [0.0, 4.57, 13.24], [4.3, 6.09, 15.39], [-6.46, 7.61, 15.39], [2.15, 3.04, 17.55], [4.3, 4.57, 17.55], [0.0, 0.0, 19.7], [2.15, 1.52, 19.7], [2.15, 3.04, 21.85], [0.0, 4.57, 21.85], [0.01, 12.15, 23.95], [-6.44, 7.58, 24.06], [2.29, 2.97, 26.25], [0.02, 4.31, 25.82], [-0.18, 1.04, 27.89], [2.9, 2.29, 28.86], [0.0, 6.52, 7.27], [2.16, 7.81, 6.54], [2.16, 9.12, 8.85], [0.01, 10.64, 8.97], [0.0, 6.11, 11.12], [2.16, 7.64, 11.07], [2.15, 9.13, 13.24], [0.0, 10.65, 13.24], [-4.3, 6.09, 15.39], [2.15, 7.61, 15.39], [2.15, 9.13, 17.55], [-4.3, 4.57, 17.55], [0.0, 6.09, 19.7], [2.15, 7.61, 19.7], [2.15, 9.13, 21.85], [0.0, 10.65, 21.85], [-0.0, 6.17, 23.91], [2.09, 7.72, 24.15], [2.0, 9.3, 26.36], [-0.01, 10.97, 26.27], [-0.24, 5.78, 27.84], [1.45, 8.42, 28.87], [4.31, 6.52, 7.27], [-2.15, 1.72, 6.54], [-2.14, 3.03, 8.85], [-4.3, 4.55, 8.97], [4.31, 6.11, 11.12], [-2.15, 1.55, 11.07], [-2.15, 3.04, 13.24], [-4.3, 4.57, 13.24], [-0.0, 6.09, 15.39], [6.46, 7.61, 15.39], [-2.15, 3.04, 17.55], [-0.0, 4.57, 17.55], [4.3, 6.09, 19.7], [-2.15, 1.52, 19.7], [-2.15, 3.04, 21.85], [-4.3, 4.57, 21.85], [4.24, 6.23, 23.83], [6.46, 7.56, 23.95], [-2.08, 2.65, 26.31], [-4.22, 4.26, 25.81], [3.69, 6.07, 27.78], [5.05, 8.35, 28.9], [-0.38, 10.93, 41.46], [-2.09, 6.9, 40.26], [-2.09, 10.39, 39.67], [-0.37, 8.45, 39.25], [-0.37, 11.7, 38.26], [-2.09, 8.0, 37.34], [6.52, 5.15, 36.49], [-0.37, 9.38, 36.04], [-0.37, 0.49, 35.23], [-2.09, 8.93, 34.21], [6.52, 6.11, 33.41], [-0.36, 10.33, 32.91], [-2.1, 7.51, 32.12], [-2.07, 9.85, 31.07], [-0.35, 7.06, 30.3], [-0.38, 11.25, 29.87], [-5.54, 4.84, 41.46], [1.35, 6.9, 40.26], [1.35, 10.39, 39.67], [3.07, 8.45, 39.25], [-5.54, 5.61, 38.26], [1.35, 8.0, 37.34], [-7.26, 5.15, 36.49], [3.07, 9.38, 36.04], [-5.54, 6.58, 35.23], [1.36, 8.94, 34.21], [-7.25, 6.11, 33.41], [-5.53, 4.24, 32.9], [1.35, 7.52, 32.13], [1.35, 9.85, 31.05], [3.11, 6.99, 30.34], [-5.55, 5.14, 29.86], [-2.1, 4.84, 41.46], [4.8, 6.9, 40.26], [-3.81, 4.3, 39.67], [-2.09, 2.37, 39.25], [-2.09, 5.61, 38.26], [4.8, 8.0, 37.34], [-3.81, 5.15, 36.49], [-2.09, 3.3, 36.04], [-2.09, 6.58, 35.23], [-3.81, 2.85, 34.22], [-3.8, 6.1, 33.41], [-2.09, 4.25, 32.91], [4.78, 7.51, 32.16], [-3.79, 3.74, 31.07], [6.5, 6.88, 30.46], [-2.05, 5.12, 29.8], [4.79, 4.84, 41.46], [-5.53, 6.9, 40.26], [3.07, 4.3, 39.67], [-3.81, 8.45, 39.25], [4.79, 5.61, 38.26], [-5.53, 8.0, 37.34], [3.07, 5.15, 36.49], [-3.81, 9.38, 36.04], [4.79, 6.58, 35.23], [3.07, 2.85, 34.21], [3.06, 6.1, 33.42], [4.79, 4.23, 32.91], [-5.52, 7.5, 32.14], [3.04, 3.73, 31.07], [-3.84, 7.03, 30.29], [4.8, 5.11, 29.94], [1.35, 4.84, 41.46], [-0.37, 0.81, 40.26], [-0.37, 4.3, 39.67], [1.35, 2.37, 39.25], [1.35, 5.61, 38.26], [-0.37, 1.91, 37.34], [-0.37, 5.15, 36.49], [1.35, 3.3, 36.04], [1.35, 6.58, 35.23], [-0.37, 2.85, 34.22], [-0.37, 6.1, 33.4], [1.35, 4.25, 32.92], [-0.36, 1.46, 32.12], [-0.36, 3.81, 31.15], [-7.25, 6.92, 30.4], [1.35, 5.13, 29.86]], "relaxed_positions_A": [[-4.3, 6.52, 7.27], [-2.15, 7.81, 6.54], [-2.14, 9.12, 8.85], [4.31, 4.55, 8.97], [-4.3, 6.11, 11.12], [-2.15, 7.64, 11.07], [-2.15, 9.13, 13.24], [4.3, 4.57, 13.24], [8.61, 6.09, 15.39], [-2.15, 7.61, 15.39], [-2.15, 9.13, 17.55], [0.0, 10.65, 17.55], [-4.3, 6.09, 19.7], [-2.15, 7.61, 19.7], [-2.15, 9.13, 21.85], [4.3, 4.57, 21.85], [-4.24, 6.13, 23.96], [-2.13, 7.73, 24.16], [-1.91, 9.35, 26.39], [4.4, 4.54, 25.9], [-4.03, 5.81, 27.83], [-2.14, 8.32, 28.88], [0.0, 0.43, 7.27], [2.16, 1.72, 6.54], [2.16, 3.03, 8.85], [0.01, 4.55, 8.97], [0.0, 0.02, 11.12], [2.16, 1.55, 11.07], [2.15, 3.04, 13.24], [0.0, 4.57, 13.24], [4.3, 6.09, 15.39], [-6.46, 7.61, 15.39], [2.15, 3.04, 17.55], [4.3, 4.57, 17.55], [0.0, 0.0, 19.7], [2.15, 1.52, 19.7], [2.15, 3.04, 21.85], [0.0, 4.57, 21.85], [0.05, 12.04, 24.08], [-6.44, 7.58, 24.05], [2.32, 2.96, 26.27], [0.15, 4.46, 25.73], [-0.57, 2.23, 28.5], [2.8, 2.21, 28.88], [0.0, 6.52, 7.27], [2.16, 7.81, 6.54], [2.16, 9.12, 8.85], [0.01, 10.64, 8.97], [0.0, 6.11, 11.12], [2.16, 7.64, 11.07], [2.15, 9.13, 13.24], [0.0, 10.65, 13.24], [-4.3, 6.09, 15.39], [2.15, 7.61, 15.39], [2.15, 9.13, 17.55], [-4.3, 4.57, 17.55], [0.0, 6.09, 19.7], [2.15, 7.61, 19.7], [2.15, 9.13, 21.85], [0.0, 10.65, 21.85], [0.04, 6.27, 23.85], [2.16, 7.77, 24.13], [1.94, 9.34, 26.37], [0.03, 11.1, 26.51], [-0.18, 5.88, 27.8], [1.47, 8.29, 28.89], [4.31, 6.52, 7.27], [-2.15, 1.72, 6.54], [-2.14, 3.03, 8.85], [-4.3, 4.55, 8.97], [4.31, 6.11, 11.12], [-2.15, 1.55, 11.07], [-2.15, 3.04, 13.24], [-4.3, 4.57, 13.24], [0.0, 6.09, 15.39], [6.46, 7.61, 15.39], [-2.15, 3.04, 17.55], [0.0, 4.57, 17.55], [4.3, 6.09, 19.7], [-2.15, 1.52, 19.7], [-2.15, 3.04, 21.85], [-4.3, 4.57, 21.85], [4.26, 6.2, 23.88], [6.52, 7.5, 23.9], [-1.93, 2.8, 26.11], [-4.21, 4.26, 25.84], [3.81, 6.18, 27.75], [5.05, 8.29, 28.95], [-0.4, 10.85, 41.52], [-2.12, 6.82, 40.31], [-2.12, 10.31, 39.73], [-0.4, 8.37, 39.31], [-0.4, 11.62, 38.32], [-2.12, 7.92, 37.39], [6.49, 5.07, 36.55], [-0.4, 9.3, 36.1], [-0.4, 0.41, 35.29], [-2.12, 8.85, 34.25], [6.49, 6.0, 33.48], [-0.39, 10.23, 32.95], [-2.12, 7.42, 32.15], [-2.11, 9.76, 31.09], [-0.38, 6.96, 30.34], [-0.39, 11.19, 29.86], [-5.57, 4.76, 41.52], [1.33, 6.82, 40.31], [1.33, 10.31, 39.73], [3.05, 8.37, 39.31], [-5.56, 5.53, 38.32], [1.33, 7.92, 37.39], [-7.28, 5.07, 36.55], [3.05, 9.3, 36.1], [-5.56, 6.5, 35.29], [1.33, 8.85, 34.26], [-7.28, 6.01, 33.46], [-5.55, 4.15, 32.96], [1.32, 7.43, 32.17], [1.34, 9.76, 31.08], [3.09, 6.86, 30.43], [-5.55, 5.06, 29.88], [-2.12, 4.76, 41.52], [4.77, 6.82, 40.31], [-3.84, 4.22, 39.73], [-2.12, 2.29, 39.31], [-2.12, 5.53, 38.32], [4.77, 7.92, 37.39], [-3.84, 5.07, 36.55], [-2.12, 3.22, 36.1], [-2.12, 6.5, 35.29], [-3.84, 2.76, 34.28], [-3.83, 6.01, 33.45], [-2.12, 4.16, 32.96], [4.74, 7.43, 32.22], [-3.83, 3.66, 31.14], [6.5, 6.75, 30.55], [-2.06, 5.07, 29.81], [4.76, 4.76, 41.52], [-5.56, 6.82, 40.31], [3.05, 4.22, 39.73], [-3.84, 8.37, 39.31], [4.77, 5.53, 38.32], [-5.56, 7.92, 37.39], [3.05, 5.07, 36.55], [-3.84, 9.3, 36.1], [4.77, 6.5, 35.29], [3.05, 2.75, 34.26], [3.04, 6.01, 33.47], [4.76, 4.14, 32.95], [-5.55, 7.42, 32.17], [3.01, 3.64, 31.13], [-3.87, 6.92, 30.35], [4.73, 5.03, 29.93], [1.32, 4.76, 41.52], [-0.39, 0.73, 40.31], [-0.39, 4.22, 39.73], [1.33, 2.29, 39.31], [1.33, 5.53, 38.32], [-0.39, 1.83, 37.39], [-0.4, 5.07, 36.55], [1.33, 3.22, 36.1], [1.32, 6.5, 35.29], [-0.4, 2.76, 34.27], [-0.4, 6.02, 33.45], [1.32, 4.16, 32.98], [-0.39, 1.36, 32.21], [-0.39, 3.69, 31.18], [-7.34, 6.82, 30.46], [1.29, 5.05, 29.87]], "largest_force_eV_per_A": 0.055}, "notes_on_the_results": {"warnings": ["r²SCAN all but closes InAs's gap, so its edges are less sure.", "The Fermi level has reached r²SCAN's own conduction band, whose carriers hold it back, so the barriers are less sure. The edges are read just behind the relaxed atoms.", "A negative barrier's size isn't reliable, since the edges were corrected after the charge had settled, and the k-mesh misses the band's extremum. It means that there is little or no barrier, and that the other is about the gap.", "TaP has few states at its Fermi level, which its faces, strain or doping can therefore move, and it's calculated without spin–orbit coupling.", "The joined cell has rearranged, moving an atom of In in InAs by 2.3 Å, and another search could end elsewhere."]}, "run_times": ["structure search with the learned potential PET-MAD and D3 (168 atoms): 270 s on 16 vCPUs (AMD EPYC).", "r²SCAN+rVV10 potentials and edges of a bulk crystal in our DFT code (2 atoms): 4 s on 16 vCPUs (AMD EPYC).", "HSE06 band edges of a bulk crystal in our DFT code (2 atoms): 6 s on 16 vCPUs (AMD EPYC).", "r²SCAN+rVV10 relaxation of a slab in our DFT code, 5 runs (80 to 168 atoms): 56 to 1,583 s each on 16 vCPUs (Intel Xeon).", "r²SCAN+rVV10 single point of a slab in our DFT code, 2 runs (168 atoms): 287 to 338 s each on 60 vCPUs (AMD EPYC, Intel Xeon).", "r²SCAN+rVV10 single point of a slab in our DFT code, 3 runs (80 to 88 atoms): 93 to 138 s each on 16 vCPUs (AMD EPYC, Intel Xeon)."]}